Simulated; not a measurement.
{"property": "binding of a point defect to a dislocation", "host": "Cu", "host_structure": "fcc", "dislocation": "1/2⟨110⟩ edge dislocation", "burgers_vector": "1/2⟨110⟩, 2.52 Å long", "line": "⟨112⟩", "glide_plane": "{111}", "defect": "Co in place of Cu", "series": ["Substitutes for Cu, and its vacancy, at the 1/2⟨110⟩ edge dislocation in Cu, by defect", "Co in place of Cu at the dislocations of Cu, by dislocation", "Substitutional Co at the 1/2⟨110⟩ edge dislocation in fcc elements, by host"], "definition": "The defect's energy in the perfect crystal less that at its best place found at the core, each over the same cell without it, so that a positive value means attraction. The defect is defined by the atoms added and removed, and may take any shape.", "cell": "A periodic cell of 744 atoms, 8.7 Å long along the line, has two straight dislocations of opposite sign. Each lies 22 Å from the nearest other, and the cell was strained to cancel its mean normal stresses across the line, which leaves shear stresses of up to 0.7 GPa. Like dislocations repeat every 39 Å on a glide plane, which makes a split or spread core narrower than a lone one. One dislocation takes the defect.", "method": "Plane-wave PAW DFT in our DFT code, at 0 K, with no vibrations or spin–orbit coupling. Every run has a cutoff of 330 eV (the middle of its fade, and below the program's default for many elements), with our DFT code's larger frozen core for Cu, and Gaussian smearing of 0.25 eV. PBEsol relaxed the structures, at its own lattice. The values in r²SCAN and RPBE are single points on those, scaled to each one's own volume. Each supercell's energy follows our DFT code's search for lower electronic states, magnetic ones included. The reference is a perfect supercell of 288 atoms with the same length along the line. Forces are under 0.02 eV/Å, with the atoms over 10 Å across the line from the defect held, on a 1×1×2 k-mesh that is shifted by a quarter step. Half-shifted meshes of 1×2×6 and 3×3×7 in the two cells, run from the same moments with no new search, change PBEsol's binding by -0.09 eV, which is added to each method's value. They also decide between places within 0.08 eV.", "search": "At the core the learned potential PET-OMat made 47 relaxations, from unlike sites and from random leaps. DFT relaxed 5 structures: the lowest of those and some sites picked for their strain or bonding. The perfect crystal was searched likewise, with 1 in DFT.", "known_errors": "This kind of calculation narrowly missed its check against measurements. r²SCAN gave 9 of 13 bindings within a factor of 1.5 (median error 18%), while H in Al, N in Fe, O in Ta and Ag in Al were 36 to 70% too weak. Differences between like cases had 13 of 16 signs right, but a median error of 53%, where 50% was allowed. That covers only the hosts Al, Fe, Ni, Cu, Ag, Ta and W. In a test with embedded-atom potentials, this cell bound a vacancy 16% more strongly in Al and 26% more strongly in Cu than a cell over twice as wide. In 5 DFT repeats, a line at least half as long again changed the binding by 0.015 eV (3%) on average. In 11 random cases, a search twice as wide and from another seed changed none by over 0.03 eV (3%). On nine bindings in Al, Cu, Mo and W, eight of them in smaller cells, r²SCAN in VASP differed by 0.012 eV (2%) on average, and by at most 0.035 eV (9%). On 27 in Al, Nb and Ta it differed by 0.029 eV (4%) on average, and most for Fe, whose moments differed too: by 0.12 eV (14%) in Ta, and by 0.23 eV in Nb, where our DFT code found no binding. In 58 tests of r²SCAN, PBEsol and RPBE on small cells, these settings gave forces within 0.5% of those at 600 eV with the default cores.", "doubts": ["Some of these results are doubtful; see the notes after them."], "binding_energy_eV": {"PBEsol": 0.0, "r²SCAN": -0.1, "RPBE": -0.04}, "agreement": "At least one is within 0.03 eV of zero, so the sign is unsure. They span 0.10 eV, or 214% of their mean size.", "by_place": {"about": "PBEsol's binding at each unlike place that it relaxed, on the relaxations' mesh, plus the finer meshes' change of the best place's binding. So the other rows can be 0.1 eV off.", "columns": ["x from the core's middle (Å)", "y", "the clean site's volume (% over the crystal's)", "nearest atoms", "binding (eV)"], "rows": [[-4.8, -2.9, -2.6, "12 Cu at 2.43–2.52 Å", 0.0], [0.0, -5.0, -1.5, "12 Cu at 2.44–2.55 Å", -0.01], [15.9, -0.4, 0.0, "12 Cu at 2.50–2.51 Å", -0.03, "between the dislocations"], [4.8, -0.8, -2.5, "11 Cu at 2.38–2.54 Å", -0.05], [4.1, 1.3, 5.9, "13 Cu at 2.43–2.96 Å", -0.11]]}, "structures_in_PBEsol": {"about": "Of the main states. Atoms are given in Å from the guest, with z along the line, and at the core y normal to {111}. The crystal's nearest neighbours are 2.52 Å apart. A Löwdin charge depends on its basis, and suits only a comparison of the two places.", "clean_core": {"atoms_unlike_the_crystal's_by_common_neighbour_analysis_in_4.36_ang_of_line": {"bcc": 2, "hcp": 10, "other": 8}}, "at_the_core": {"ang_from_the_core's_middle": 5.6, "side": "the extra half-plane's (compressed)", "clean_site's_Voronoi_volume_percent_over_the_crystal's": -2.6, "nearest_atoms": "12 Cu at 2.43–2.52 Å", "ang_off_its_site": 0.0, "host_atoms_that_moved_over_0.3_bonds": 0, "Lowdin_charge_e": -0.04, "moment_added_to_the_cell_muB": 1.0, "guest's_Hirshfeld_moment_muB": 1.01, "atoms": ["Co 0.00 0.00 0.00", "Cu 2.43 -0.02 -0.07", "Cu -2.43 0.09 0.07", "Cu 1.22 -0.01 2.13", "Cu -1.22 0.03 -2.13", "Cu -1.26 -2.02 -0.69", "Cu 1.27 2.05 0.65", "Cu -1.11 2.09 0.78", "Cu 1.18 -2.08 -0.74", "Cu -0.04 -2.06 1.45", "Cu 0.08 2.06 -1.46", "Cu 1.21 -0.02 -2.21", "Cu -1.21 0.04 2.21", "Cu -2.32 2.17 -1.35", "Cu 2.42 -2.10 1.42", "Cu -2.49 -1.98 1.51", "Cu 0.08 2.07 2.90", "Cu -0.04 -2.07 -2.90", "Cu 2.46 2.08 -1.60"]}, "in_the_perfect_crystal": {"nearest_atoms": "12 Cu at 2.50–2.51 Å", "ang_off_its_site": 0.0, "host_atoms_that_moved_over_0.3_bonds": 0, "Lowdin_charge_e": 0.0, "moment_added_to_the_cell_muB": 1.2, "guest's_Hirshfeld_moment_muB": 1.19, "atoms": ["Co 0.00 0.00 0.00", "Cu 0.00 2.05 -1.44", "Cu 0.00 -2.05 1.45", "Cu -2.51 0.00 0.00", "Cu -1.25 2.05 0.73", "Cu 2.51 0.00 0.00", "Cu 1.25 0.00 -2.17", "Cu 1.25 2.05 0.73", "Cu -1.25 0.00 -2.17", "Cu -1.25 0.00 2.17", "Cu 1.25 -2.05 -0.73", "Cu -1.25 -2.05 -0.73", "Cu 1.25 0.00 2.17", "Cu 2.52 2.06 -1.45", "Cu -2.52 2.06 -1.45", "Cu -2.52 -2.06 1.46", "Cu 2.52 -2.06 1.45", "Cu 0.00 -2.06 -2.91", "Cu 0.00 2.06 2.91"]}}, "notes_on_the_results": {"doubts": ["The defect is hardly bound or is repelled, so the value is only that of the best place tried, 6 Å from the core's middle, and would tend to zero farther out."]}, "run_times": ["PBEsol relaxation of the host alone in the dipole's cell, with a search for lower electronic states, in our DFT code (744 atoms): 177 s on one H200.", "a search of a defect's sites and shapes, with the learned potential PET-OMat, 2 runs (288 to 744 atoms): 62 to 70 s each on 16 vCPUs (AMD EPYC, Intel Xeon).", "PBEsol relaxation of the defect in the dipole's cell, with a search for lower electronic states, in our DFT code, 5 runs (744 atoms): 157 to 169 s each on one H200.", "PBEsol single point of the host alone in the dipole's cell, on a finer mesh, in our DFT code (744 atoms): 38 s on one H200.", "PBEsol single point of the defect in the dipole's cell, on a finer mesh, in our DFT code, 3 runs (744 atoms): 113 to 117 s each on one H200.", "r²SCAN single point of the defect in the dipole's cell, with a search for lower electronic states, in our DFT code (744 atoms): 225 s on one H200.", "r²SCAN single point of the host alone in the dipole's cell, with a search for lower electronic states, in our DFT code (744 atoms): 252 s on one H200.", "RPBE single point of the defect in the dipole's cell, with a search for lower electronic states, in our DFT code (744 atoms): 147 s on one H200.", "RPBE single point of the host alone in the dipole's cell, with a search for lower electronic states, in our DFT code (744 atoms): 149 s on one H200.", "PBEsol relaxation of the host alone in the perfect supercell, with a search for lower electronic states, in our DFT code (288 atoms): 675 s on 16 vCPUs (AMD EPYC).", "PBEsol relaxation of the defect in the perfect supercell, with a search for lower electronic states, in our DFT code (288 atoms): 733 s on 16 vCPUs (AMD EPYC).", "PBEsol single point of the host alone in the perfect supercell, on a finer mesh, in our DFT code (288 atoms): 26 s on one H200.", "PBEsol single point of the defect in the perfect supercell, on a finer mesh, in our DFT code (288 atoms): 62 s on one H200.", "r²SCAN single point of the defect in the perfect supercell, with a search for lower electronic states, in our DFT code (288 atoms): 1,522 s on 16 vCPUs (AMD EPYC).", "r²SCAN single point of the host alone in the perfect supercell, with a search for lower electronic states, in our DFT code (288 atoms): 1,146 s on 16 vCPUs (AMD EPYC).", "RPBE single point of the defect in the perfect supercell, with a search for lower electronic states, in our DFT code (288 atoms): 609 s on 16 vCPUs (AMD EPYC).", "RPBE single point of the host alone in the perfect supercell, with a search for lower electronic states, in our DFT code (288 atoms): 707 s on 16 vCPUs (AMD EPYC)."]}